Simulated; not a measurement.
{"formula": "Fr2PtP2", "space_group": "Cmcm", "property": "Bader charges", "method": {"name": "r²SCAN+rVV10, with Bader's analysis of the density", "program": "our DFT code", "known_error": "In our tests on over 100 crystals, our DFT code's and VASP's mean charges of an element differed by 0.01 e in the median, and by about 0.3 e at most, in perchlorates, where our DFT code's match a calculation with all the electrons."}, "notes": ["A Bader charge is not an oxidation state: in a salt it's usually smaller, and in an alloy it also counts how the atoms share the space.", "Our own script averages the atoms' charges, and gives any maximum of the density on a bond between two like atoms of a non-metal or metalloid to those atoms.", "The values leave out spin–orbit coupling.", "The remaining notes are on the crystal's structure and ground state.", "Nearly all the compounds of Fr from which the hull is built are copies of like elements' compounds, so a missing competing phase is likelier than usual."], "caution": "The crystal's structure or ground state is in some doubt; see the notes after the results.", "structure": {"cell": {"a": 6.906, "b": 14.955, "c": 6.323}, "sites": [["Fr", "4c", 0, 0.2135, 0.25], ["Fr", "4c", 0, 0.5848, 0.25], ["Pt", "4a", 0, 0, 0], ["P", "8g", 0.158, 0.9037, 0.25]], "relaxed_in": "r²SCAN+rVV10", "starting_structure": "a guess, made by putting other elements into another crystal's structure, with its cell estimated from like compounds, by learned potentials and a fit to DFT's volumes"}, "values": {"mean_charges_e": {"Fr": 0.75, "Pt": -0.45, "P": -0.52}, "mean_basin_volumes_Å3": {"Fr": 41.1, "Pt": 23.9, "P": 28.5}}, "ground_state": {"method": "r²SCAN+rVV10", "program": "our DFT code", "energy_above_hull_meV_per_atom": 0, "magnetic_order": "none"}, "notes_on_the_results": {"notes": ["The remaining notes are on the crystal's structure and ground state.", "At its size, the gap in r²SCAN+rVV10 is typically 20 to 40% too narrow, by our tests, and can be under half the real one."]}, "run_times": {"this_property": ["Our DFT code, r²SCAN+rVV10 single point with Bader charges (10 atoms, 120 k-points): 75 s on 4 vCPUs (Intel Xeon)."]}}